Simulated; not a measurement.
{"material": "P-3m1 Sc₂C(0001) on P4₂/ncm AuI(001)", "family": "metals on semiconductors and insulators", "design": {"substrate": "AuI", "film": "Sc2C", "fit": 1}, "method": "Our DFT code. r²SCAN+rVV10 with PAW at 480 eV and a dipole correction, on two stoichiometric slabs that meet at one interface, in vacuum. A metal's slab is about 12 Å thick, and another's about 18 to 22 Å, or less in the densest crystals. The learned potential PET-MAD, with D3, thins the strained film, relaxes each slab's far face, and searches the placings of a few stored endings. It moves a magnetic metal, and some other magnets, only as a whole, and those thin as a usual metal does. For up to three pairs of endings, DFT then relaxes up to 6 Å on each side of the interface, with the rest of the film rigid, and the same atoms of each slab alone. The values are those of the pair with the highest work of separation less the cost of its two cuts, which is the potential's less what the bare slabs gain in DFT. Band edges are the unstrained bulk crystals' in HSE06, plus spin–orbit shifts from r²SCAN in VASP where an element is as heavy as Cu (in a magnet, only with Se, Br, Te or I). They are lined up by the atoms' potentials in each slab's middle, and followed to the interface along any field there. Where a metal's carriers enter r²SCAN's own bands, they are read just behind the relaxed atoms. The crystals were relaxed once beforehand in VASP's r²SCAN+rVV10, and PET-MAD ranked their faces.", "check_against_measurements": {"summary": "The barriers were compared with published measurements on 249 pairs, whatever face was measured and with a pair's two barriers related by its measured gap, and were 0.45 eV off for electrons and 0.53 for holes (root mean square), with the largest misses on wide gaps. Their differences between two substrates under one metal beat predicting none, though for electrons only narrowly without the gaps of over 5 eV, but those between two metals on one substrate didn't: they were 0.44 eV off against 0.38, though 70% of those measured at 0.2 eV or more had the right sign. The works were compared with those of 62 pairs, mostly from liquid drops on ceramics or glass and then raised by 28% (the median by which the solid metals' calculated surface energies exceed their liquids' measured surface tensions), and were 0.76 J/m² too high on average, most of all on nitrides, SiC and diamond, and their differences were worse than predicting none (1.04 against 0.54 J/m²). The dipole is unchecked. Where two metals' barriers were calculated to differ by 0.65 eV or more, the measured difference was typically a third of that, so a ranking of metals is the calculation's, and may not hold in real contacts. The 25 electron barriers that were calculated at 0.6 eV or less, with 1.5 eV or more for holes, were 0.5 eV too low on average. About a fifth of the library was added after this comparison: most of its magnets, ordered alloys and semimetals, every crystal of over 24 atoms, and those with Pr, Nd or a noble gas. Eleven electron barriers with those metals, seven of them Cr's, were then 0.77 eV off, or 0.43 without Cr on BN, which was 2.2 eV too low. Three more were stopped unfinished.", "properties": {"electron barrier": {"bar": "missed, with an error in a change of substrate of 0.63 eV, against a bar of 0.40 and 1.31 for predicting no change", "least_change_taken_as_resolved": "0.65 eV"}, "hole barrier": {"bar": "missed, with an error in a change of substrate of 0.80 eV, against a bar of 0.40 and 1.71 for predicting no change", "least_change_taken_as_resolved": "0.8 eV"}}, "failed": {"a barrier's change between two metals on one substrate": "an error of 0.44 eV, against a bar of 0.40 and 0.38 for predicting no change", "work of separation": "an error in a change of 1.04 J/m², against a bar of 0.45 and 0.54 for predicting no change"}}, "known_limit": "Against measurements of liquid metals on crystals with a gap, this method's works of separation did worse than predicting no change. They are those of ideal, clean faces, and can be many times the measured ones, above all on diamond, SiC and nitrides.", "no_result": "In the learned potential PET-MAD the two crystals' atoms mix at once, so the search found no abrupt interface.", "run_times": ["HSE06 band edges of a bulk crystal in our DFT code (8 atoms): 18 s on 16 vCPUs (AMD EPYC).", "r²SCAN+rVV10 potentials and edges of a bulk crystal in our DFT code (8 atoms): 5 s on 16 vCPUs (AMD EPYC)."]}